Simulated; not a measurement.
{"series": "Wet etching by HF₂⁻, with 3 further water molecules: Si–GeH₃, with H or OH on the centre", "what_changes": "the number of OH groups on the centre", "about": "These values are gathered from the members' own records, and the series may have further members that aren't given here. A pair of members is compared in the methods that have both. The methods disagree on it if two put it in opposite orders, each by more than any stated margin, and it's otherwise too close to tell if one is within that margin. Signs are counted likewise. A percentage is null where the mean size is within the margin. Agreement between methods doesn't show that they're right.", "quantities": [{"quantity": "the free-energy barrier at 25 °C, in kJ/mol, as the largest rise from the separate reactants, their complex or an intermediate", "methods_and_checks": ["Each cluster is a free molecule, whose name gives the bond that breaks after a dash, or as atoms 1 and 2 of its SMILES, and one step's rate isn't a film's etch rate. The functionals' values are def2-TZVPD single points by PySCF 2.15.1, in SMD water unless another continuum is named, on B3LYP-D4's structures, which a learned potential proposed, and with B3LYP-D4's vibrations. Any CCSD(T) is Psi4 1.11's DLPNO, with MP2's correction to the basis limit and ωB97M-V's solvation. The separate reactants are the cluster alone, and the etchant with its waters, each at 1 mol/L but for water, which is pure. Every method's barrier is along the path whose top is the lowest found by ωB97M-V, though it may start from a minimum beside that path, and every method's highest free energy is on that same path, which needn't be the lowest by the other methods. These calculations missed their check against measurements. ωB97M-V's barriers are 13 kJ/mol (17%) off on average for molecules in water, and order 49 of 53 clearly different pairs rightly, but its differences are about as far off as the measured ones are large. Against films' etch rates it's 27 kJ/mol (30%) off for Si, Ge and their compounds, and 44 (54%) too low for metals' oxides. It orders only 24 of 35 clear pairs of films rightly, and wrongly makes nitride faster than silica in dilute HF, and Ge slower than Si in H₂O₂."], "members": [{"member": "SiH₃–GeH₃", "note": "Associative.", "ωB97M-V": 89.3, "PBE0-D3(BJ)": 91.0, "r²SCAN-D4": 79.7, "LC-ωPBE-D3(BJ)": 103.7, "CCSD(T)": 98.9, "ωB97M-V in C-PCM": 87.0}, {"member": "SiH₂(OH)–GeH₃", "note": "Associative.", "ωB97M-V": 60.0, "PBE0-D3(BJ)": 58.1, "r²SCAN-D4": 50.9, "LC-ωPBE-D3(BJ)": 78.4, "CCSD(T)": 72.1, "ωB97M-V in C-PCM": 55.9}, {"member": "SiH(OH)₂–GeH₃", "note": "Associative.", "ωB97M-V": 55.4, "PBE0-D3(BJ)": 57.5, "r²SCAN-D4": 47.7, "LC-ωPBE-D3(BJ)": 67.6, "CCSD(T)": 66.0, "ωB97M-V in C-PCM": 56.5}, {"member": "Si(OH)₃–GeH₃", "note": "Associative.", "ωB97M-V": 50.0, "PBE0-D3(BJ)": 54.0, "r²SCAN-D4": 44.1, "LC-ωPBE-D3(BJ)": 72.9, "ωB97M-V in C-PCM": 47.2}], "agreement": {"margin": 4.0, "all methods": {"on_each_member's_sign": {"agree": 4, "disagree": 0}, "on_each_pair's_order": {"agree": 4, "disagree": 1, "too_close_to_tell": 1}}, "PBE0-D3(BJ) against ωB97M-V": {"on_each_member's_sign": {"agree": 4, "disagree": 0}, "on_each_pair's_order": {"agree": 4, "disagree": 0, "too_close_to_tell": 2}, "mean_difference": 1.48, "mean_absolute_difference_as_percent_of_the_mean_size": 3.8, "mean_absolute_difference_in_changes_between_members_as_percent_of_their_mean_size": 14.8}, "r²SCAN-D4 against ωB97M-V": {"on_each_member's_sign": {"agree": 4, "disagree": 0}, "on_each_pair's_order": {"agree": 4, "disagree": 0, "too_close_to_tell": 2}, "mean_difference": -8.07, "mean_absolute_difference_as_percent_of_the_mean_size": 12.7, "mean_absolute_difference_in_changes_between_members_as_percent_of_their_mean_size": 10.2}, "LC-ωPBE-D3(BJ) against ωB97M-V": {"on_each_member's_sign": {"agree": 4, "disagree": 0}, "on_each_pair's_order": {"agree": 5, "disagree": 1}, "mean_difference": 17.0, "mean_absolute_difference_as_percent_of_the_mean_size": 26.7, "mean_absolute_difference_in_changes_between_members_as_percent_of_their_mean_size": 29.5}, "ωB97M-V in C-PCM against ωB97M-V": {"on_each_member's_sign": {"agree": 4, "disagree": 0}, "on_each_pair's_order": {"agree": 5, "disagree": 0, "too_close_to_tell": 1}, "mean_difference": -2.02, "mean_absolute_difference_as_percent_of_the_mean_size": 4.0, "mean_absolute_difference_in_changes_between_members_as_percent_of_their_mean_size": 13.1}, "CCSD(T) against ωB97M-V": {"on_each_member's_sign": {"agree": 3, "disagree": 0}, "on_each_pair's_order": {"agree": 3, "disagree": 0}, "mean_difference": 10.8, "mean_absolute_difference_as_percent_of_the_mean_size": 15.8, "mean_absolute_difference_in_changes_between_members_as_percent_of_their_mean_size": 7.4}}}, {"quantity": "the path's highest free energy above the separate reactants at 25 °C, in kJ/mol", "methods_and_checks": ["Each cluster is a free molecule, whose name gives the bond that breaks after a dash, or as atoms 1 and 2 of its SMILES, and one step's rate isn't a film's etch rate. The functionals' values are def2-TZVPD single points by PySCF 2.15.1, in SMD water unless another continuum is named, on B3LYP-D4's structures, which a learned potential proposed, and with B3LYP-D4's vibrations. Any CCSD(T) is Psi4 1.11's DLPNO, with MP2's correction to the basis limit and ωB97M-V's solvation. The separate reactants are the cluster alone, and the etchant with its waters, each at 1 mol/L but for water, which is pure. Every method's barrier is along the path whose top is the lowest found by ωB97M-V, though it may start from a minimum beside that path, and every method's highest free energy is on that same path, which needn't be the lowest by the other methods. These calculations missed their check against measurements. ωB97M-V's barriers are 13 kJ/mol (17%) off on average for molecules in water, and order 49 of 53 clearly different pairs rightly, but its differences are about as far off as the measured ones are large. Against films' etch rates it's 27 kJ/mol (30%) off for Si, Ge and their compounds, and 44 (54%) too low for metals' oxides. It orders only 24 of 35 clear pairs of films rightly, and wrongly makes nitride faster than silica in dilute HF, and Ge slower than Si in H₂O₂."], "members": [{"member": "SiH₃–GeH₃", "ωB97M-V": 89.3, "PBE0-D3(BJ)": 91.0, "r²SCAN-D4": 79.7, "LC-ωPBE-D3(BJ)": 103.7, "CCSD(T)": 98.9, "ωB97M-V in C-PCM": 87.0}, {"member": "SiH₂(OH)–GeH₃", "ωB97M-V": 60.0, "PBE0-D3(BJ)": 58.1, "r²SCAN-D4": 50.9, "LC-ωPBE-D3(BJ)": 78.4, "CCSD(T)": 72.1, "ωB97M-V in C-PCM": 55.9}, {"member": "SiH(OH)₂–GeH₃", "ωB97M-V": 55.4, "PBE0-D3(BJ)": 57.5, "r²SCAN-D4": 47.7, "LC-ωPBE-D3(BJ)": 67.6, "CCSD(T)": 66.0, "ωB97M-V in C-PCM": 56.5}, {"member": "Si(OH)₃–GeH₃", "ωB97M-V": 50.0, "PBE0-D3(BJ)": 54.0, "r²SCAN-D4": 44.1, "LC-ωPBE-D3(BJ)": 72.9, "ωB97M-V in C-PCM": 47.2}], "agreement": {"margin": 4.0, "all methods": {"on_each_member's_sign": {"agree": 4, "disagree": 0}, "on_each_pair's_order": {"agree": 4, "disagree": 1, "too_close_to_tell": 1}}, "PBE0-D3(BJ) against ωB97M-V": {"on_each_member's_sign": {"agree": 4, "disagree": 0}, "on_each_pair's_order": {"agree": 4, "disagree": 0, "too_close_to_tell": 2}, "mean_difference": 1.48, "mean_absolute_difference_as_percent_of_the_mean_size": 3.8, "mean_absolute_difference_in_changes_between_members_as_percent_of_their_mean_size": 14.8}, "r²SCAN-D4 against ωB97M-V": {"on_each_member's_sign": {"agree": 4, "disagree": 0}, "on_each_pair's_order": {"agree": 4, "disagree": 0, "too_close_to_tell": 2}, "mean_difference": -8.07, "mean_absolute_difference_as_percent_of_the_mean_size": 12.7, "mean_absolute_difference_in_changes_between_members_as_percent_of_their_mean_size": 10.2}, "LC-ωPBE-D3(BJ) against ωB97M-V": {"on_each_member's_sign": {"agree": 4, "disagree": 0}, "on_each_pair's_order": {"agree": 5, "disagree": 1}, "mean_difference": 17.0, "mean_absolute_difference_as_percent_of_the_mean_size": 26.7, "mean_absolute_difference_in_changes_between_members_as_percent_of_their_mean_size": 29.5}, "ωB97M-V in C-PCM against ωB97M-V": {"on_each_member's_sign": {"agree": 4, "disagree": 0}, "on_each_pair's_order": {"agree": 5, "disagree": 0, "too_close_to_tell": 1}, "mean_difference": -2.02, "mean_absolute_difference_as_percent_of_the_mean_size": 4.0, "mean_absolute_difference_in_changes_between_members_as_percent_of_their_mean_size": 13.1}, "CCSD(T) against ωB97M-V": {"on_each_member's_sign": {"agree": 3, "disagree": 0}, "on_each_pair's_order": {"agree": 3, "disagree": 0}, "mean_difference": 10.8, "mean_absolute_difference_as_percent_of_the_mean_size": 15.8, "mean_absolute_difference_in_changes_between_members_as_percent_of_their_mean_size": 7.4}}}]}